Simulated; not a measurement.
{"property": "nucleation of a metal on a surface: a small cluster, flat against heaped", "metal": "Re", "atoms": 6, "substrate": "bare ZrN(100)", "series": ["Re clusters on bare ZrN(100), by the number of atoms", "Clusters of 6 atoms on bare ZrN(100), by the metal", "Clusters of 6 Re atoms, by the substrate"], "slab": "The slab was cut from the bulk crystal, with 4 atomic layers. The lowest 2 are held at the bulk's places. Its cell has 104 atoms. ", "method": "Plane-wave PAW DFT, with a dipole correction, a 3×3 k-mesh and 0.15 eV of Gaussian smearing, from which the energies are extrapolated to none. r²SCAN+rVV10 (cutoff 510 eV) chose the structures. RPBE (510 eV) and PBEsol (510 eV) relaxed those again wherever they give a value, with no wider search. All are on r²SCAN+rVV10's lattice. In the DFT code each final energy had a search for lower electronic states with collinear spins, which doesn't try every magnetic order. There is no spin–orbit, zero-point or thermal term, and no vibrations were calculated. The free atom is in each method's lowest state, which needn't be the real atom's.", "search": "The learned potentials PET-MAD-S v1.6.0 and PET-OMat-S v1.0.0 (with D3) and a third one relaxed 490 random, grown and altered starts, and any that split or came within 4.3 Å of its periodic image was dropped. r²SCAN+rVV10 at 450 eV on a 2×2 k-mesh shifted off Γ began to relax 23 of their low structures, and went on with 5, of which 2 had the full settings. A potential also chose some of the relaxations' steps, but every structure here ends on DFT's own forces (at most 0.06 eV/Å, or 0.08 in the other relaxed methods).", "definitions": "A cluster is heaped if an atom sits on top of others, or stands over 1.2 Å above one and clearly further from the slab, so an upright one counts. Any other is called flat, and can be tilted, puckered or even three-dimensional. Either may be a saddle. One under which a bond of the slab has parted counts apart, as reacted. Reactions, alloying and defects weren't searched for. But for their difference, the energies are of the lower of flat and heaped, and a positive binding is a gain.", "known_errors": "This method missed our own marks against measurements. In r²SCAN+rVV10, dimers' binding on metals had a median error of 47% (0.09 eV; always guessing the measured median gives 34%), too strong in 6 of 14, with the right sign in 10 of 11 changes over 0.1 eV. Lone atoms' binding, nearly all on metals, had a median error of 26% (0.53 eV; always guessing the measured median gives 15%), too strong in 21 of 26, with the right sign in 48 of 62 changes over 0.1 eV. Whether the flat cluster of six is the lower gave the observed wetting in 50 of 59 pairs, and wrongly said 'wets' in 9 and 'does not wet' in 0, while guessing that metals alone are wetted gets 50. No nitride, silica or passivated face was among these. A search of twice the effort from another seed, on 25 random pairs of this sort, ended over 0.1 eV lower for 8 of 129 structures and as much higher for 1 (by at most 1.2 eV, or 11% of that one's binding against free atoms). It found 6 forms that the first hadn't, and missed 3. With a denser mesh (and a metal one layer thicker) or a wider sheet, the binding per atom of 12 clusters of four against free atoms moved by at most 0.09 eV (2%). Heaped less flat moved by at most 0.11 eV (10% of its mean size), but for one case whose new search missed the lowest heap, by 2.0 eV.", "doubts": ["Some of these results are doubtful; see the notes after them."], "note": "Its flat form's atoms differ in height by 1.0 Å, so that form isn't a level layer.", "energies_eV": {"heaped less flat, for the whole cluster (positive if flat is lower)": {"r²SCAN+rVV10": -0.76, "RPBE": -0.83, "PBEsol": -0.85}, "binding per atom, against lone adatoms": {"r²SCAN+rVV10": 1.68, "RPBE": 1.73, "PBEsol": 1.86}, "binding of the last atom, against a lone adatom": {"r²SCAN+rVV10": 1.46, "RPBE": 1.78, "PBEsol": 1.69}, "energy per atom over the bulk metal": {"r²SCAN+rVV10": 2.07, "RPBE": 1.9, "PBEsol": 2.11}, "binding per atom, against free atoms": {"r²SCAN+rVV10": 5.89, "RPBE": 5.14, "PBEsol": 6.68}, "binding against two clusters, of 4 and 2 atoms": {"r²SCAN+rVV10": 2.59, "RPBE": 3.11, "PBEsol": 2.68}, "binding against two clusters, of 3 and 3 atoms": {"r²SCAN+rVV10": 3.94, "RPBE": 4.09, "PBEsol": 3.98}}, "agreement_on_the_sign": {"heaped less flat, for the whole cluster (positive if flat is lower)": "all 3 methods agree", "binding per atom, against lone adatoms": "all 3 methods agree"}, "structures_in_r²SCAN+rVV10": {"surface_cell_ang": [[11.67, 0.0], [0.0, 11.67]], "flat": {"shape": "three-dimensional", "raised_atoms": 0, "distances_between_neighbours_ang": [2.36, 2.36, 2.36, 2.36, 2.5, 2.5, 2.7, 2.7], "each_atom's_nearest_in_the_slab_ang": ["N 1.98", "N 2.01", "N 2.04", "Zr 2.69", "N 2.01", "Zr 2.69"], "heights_over_the_clean_slab's_highest_atom_but_H_ang": [1.8, 1.8, 1.9, 2.81, 1.8, 2.81], "largest_move_of_a_slab_atom_but_H_ang": 0.32, "bader_charge_e": -1.36, "atoms'_Hirshfeld_moments_muB": [0.3, 0.0, 0.0, 0.0, 0.0, 0.0], "moment_of_the_cell_muB": 0.3, "work_function_eV": 3.84, "binding_within_the_cluster_lifted_off_and_frozen_eV": 18.23, "binding_of_that_frozen_cluster_to_the_slab_eV": 16.37, "distance_to_its_periodic_image_ang": 7.5, "atoms_from_its_middle_ang": ["Re 0.49 -2.39 -0.35", "Re -1.65 -1.10 -0.35", "Re -0.24 1.21 -0.25", "Re -2.40 0.89 0.66", "Re 1.95 -0.37 -0.35", "Re 1.86 1.76 0.66"], "nearest_slab_atoms_ang": ["N 0.59 -2.92 -2.26", "N -2.12 -1.13 -2.30", "N 2.40 -0.22 -2.30", "N -0.32 1.59 -2.26", "Zr -2.69 1.17 -2.01", "Zr 2.03 2.13 -2.01", "Zr 0.13 -0.64 -2.37", "Zr -1.73 -3.48 -2.16", "Zr 2.95 -2.54 -2.16", "Zr 4.65 0.20 -2.16", "Zr -0.77 3.84 -2.16", "Zr -4.36 -1.62 -2.16", "Zr 1.05 -5.19 -2.20"]}, "heaped": {"shape": "three-dimensional", "raised_atoms": 2, "distances_between_neighbours_ang": [2.35, 2.38, 2.38, 2.41, 2.41, 2.47, 2.47, 2.73, 2.81, 2.97, 2.97], "each_atom's_nearest_in_the_slab_ang": ["N 2.11", "N 2.05", "Zr 4.02", "N 2.05", "Zr 3.93", "N 2.12"], "heights_over_the_clean_slab's_highest_atom_but_H_ang": [1.85, 1.82, 3.79, 1.82, 3.63, 1.85], "largest_move_of_a_slab_atom_but_H_ang": 0.19, "bader_charge_e": -1.27, "atoms'_Hirshfeld_moments_muB": [-0.1, -0.1, 1.0, -0.1, 0.2, -0.1], "moment_of_the_cell_muB": 0.7, "work_function_eV": 3.91, "binding_within_the_cluster_lifted_off_and_frozen_eV": 21.17, "binding_of_that_frozen_cluster_to_the_slab_eV": 14.19, "distance_to_its_periodic_image_ang": 8.0, "atoms_from_its_middle_ang": ["Re 1.94 0.35 -0.61", "Re -0.04 1.71 -0.64", "Re 0.61 -0.41 1.33", "Re -1.60 -0.63 -0.64", "Re -1.34 0.89 1.17", "Re 0.43 -1.93 -0.61"], "nearest_slab_atoms_ang": ["N -2.02 -0.61 -2.64", "N -0.22 2.10 -2.65", "N 2.50 0.28 -2.65", "N 0.71 -2.41 -2.65", "Zr 0.22 -0.15 -2.66", "Zr 2.11 2.61 -2.47", "Zr -1.59 -2.95 -2.47", "Zr -2.54 1.68 -2.48", "Zr 2.97 -1.97 -2.43", "Zr -0.63 4.32 -2.44", "Zr -4.23 -1.09 -2.43", "Zr 1.14 -4.64 -2.47", "Zr 4.74 0.76 -2.46"]}}, "lone_adatom": {"binding_against_the_free_atom_eV": {"r²SCAN+rVV10": 4.21, "RPBE": 3.41, "PBEsol": 4.82}, "in_r²SCAN+rVV10": {"each_atom's_nearest_in_the_slab_ang": ["N 1.94"], "heights_over_the_clean_slab's_highest_atom_but_H_ang": [1.66], "largest_move_of_a_slab_atom_but_H_ang": 0.28, "bader_charge_e": -0.82, "atoms'_Hirshfeld_moments_muB": [0.6], "moment_of_the_cell_muB": 0.7, "work_function_eV": 2.59}}, "free_atom's_unpaired_electrons": {"r²SCAN+rVV10": 5.0, "RPBE": 5.0, "PBEsol": 5.0}, "bulk_metal_cohesive_energy_eV": {"r²SCAN+rVV10": 7.96, "RPBE": 7.05, "PBEsol": 8.79}, "clean_slab_in_r²SCAN+rVV10": {"work_function_eV": 2.29}, "other_runs": "Those of the lone adatom, the clean slab and the other references are in this pair's record of two atoms, and each smaller cluster's in its own.", "notes_on_the_results": {"doubts": ["The program questioned the state or energy of the heaped cluster of 5 in RPBE (density_in_vacuum), the heaped cluster in r²SCAN+rVV10 (density_in_vacuum) and the heaped cluster in RPBE (density_in_vacuum)."]}, "run_times": ["relaxations with a learned potential, and not DFT, 5 runs (110 atoms): 1 to 29 s each on one shared H100.", "search for a cluster's structures on the learned potential PET-MAD-S v1.6.0 (110 atoms): 503 s on 8 vCPUs (Intel Xeon).", "search for a cluster's structures on the learned potential PET-OMat-S v1.0.0 (110 atoms): 499 s on 8 vCPUs (AMD EPYC).", "r²SCAN+rVV10 points of a first look at a cluster, in the DFT code, 10 runs (110 atoms): 16 to 24 s each on one H100.", "r²SCAN+rVV10 points of a first look at a cluster (first steps chosen on PET-OMat-S v1.0.0, corrected to them), in the DFT code, 9 runs (110 atoms): 23 to 41 s each on one H100.", "r²SCAN+rVV10 points of a first look at a cluster (first steps chosen on PET-MAD-S v1.6.0, corrected to them), in the DFT code, 4 runs (110 atoms): 26 to 33 s each on one H100.", "r²SCAN+rVV10 points that relax a cluster (first steps chosen on PET-OMat-S v1.0.0, corrected to them), in the DFT code, 2 runs (110 atoms): 27 to 31 s each on one H100.", "r²SCAN+rVV10 points that relax a cluster (first steps chosen on PET-MAD-S v1.6.0, corrected to them), in the DFT code (110 atoms): 41 s on one H100.", "r²SCAN+rVV10 points that relax a cluster, with the search for lower states (first steps chosen on PET-OMat-S v1.0.0, corrected to them), in the DFT code, 2 runs (110 atoms): 69 to 81 s each on one H100.", "RPBE points that relax a cluster, with the search for lower states (first steps chosen on PET-OMat-S v1.0.0, corrected to them), in the DFT code, 2 runs (110 atoms): 51 to 65 s each on one H100.", "PBEsol points that relax a cluster, with the search for lower states (first steps chosen on PET-OMat-S v1.0.0, corrected to them), in the DFT code, 2 runs (110 atoms): 56 to 57 s each on one H100.", "r²SCAN+rVV10 single points of a cluster lifted off its slab, with the search for lower states, in the DFT code, 2 runs (6 atoms): 18 to 39 s each on one H100."]}